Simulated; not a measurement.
{"formula": "LaNiAgP2", "space_group": "P4/nmm", "property": "plasma frequency and Fermi velocity", "method": {"name": "r²SCAN", "program": "The DFT code and BoltzTraP2 26.3.1", "known_error": "In our tests on 28 metals, its plasma frequencies missed the measured ones by 13% in the median and were mostly too high, most of all in the magnets Fe and FeSn, at 1.7 and 2.6 times the measured."}, "notes": ["BoltzTraP2 interpolated the bands from 1904 irreducible k-points. The sums over the Fermi surface are at 300 K, without spin–orbit coupling. The plasma frequency is Drude's, unscreened. All electrons are taken to have one mean free path λ, which isn't calculated. Correlations that make electrons heavier are left out."], "structure": {"origin_choice": 2, "cell": {"a": 4.211, "c": 9.892}, "sites": [["La", "2c", 0.25, 0.25, 0.2713], ["Ni", "2c", 0.25, 0.25, 0.5944], ["Ag", "2a", 0.75, 0.25, 0], ["P", "2b", 0.75, 0.25, 0.5], ["P", "2c", 0.25, 0.25, 0.8317]], "relaxed_in": "r²SCAN", "starting_structure": "a guess, made by putting other elements into another crystal's structure, and relaxing or resizing it with learned potentials"}, "values": {"plasma_frequency_eV": 2.91, "rms_fermi_velocity_1e5_m_per_s": 4.66, "resistivity_times_mean_free_path_1e-16_ohm_m2": 30.0, "lowest_plasma_frequency_eV": 2.79, "highest_plasma_frequency_eV": 2.97, "resistivity_times_mean_free_path_along_best_axis_1e-16_ohm_m2": 29.3, "resistivity_times_mean_free_path_along_worst_axis_1e-16_ohm_m2": 31.5}, "ground_state": {"method": "r²SCAN", "program": "dft", "energy_above_hull_meV_per_atom": 12, "magnetic_order": "none"}, "notes_on_the_results": {"notes": ["The plasma frequency is 2.97 eV in the ab plane and 2.79 along c, with a root mean square of 2.91. On their own k-mesh, these sums have 0.26 states per eV and atom at the Fermi level.", "The resistivity times λ is 29.3 × 10⁻¹⁶ Ω m² in the ab plane and 31.5 along c, with a harmonic mean of 30.0."]}, "run_times": {"this_property": ["r²SCAN single point with band energies (10 atoms, 256 k-points, bands at 56 k-points): 12 s on 4 vCPUs (AMD EPYC).", "r²SCAN single point with band energies, 9 runs (10 atoms, 256 k-points): from 9 s (bands at 126 k-points) to 22 s (bands at 952 k-points) on 16 vCPUs (AMD EPYC), summing to 2.1 min.", "BoltzTraP2, band interpolation and Boltzmann transport, 5 runs (10 atoms): from 4 s (5 bands, 56 irreducible k-points) to 40 s (6 bands, 1,904 irreducible k-points) on 4 vCPUs (Intel Xeon), summing to 59 s.", "Together these used 38 vCPU-minutes."]}}